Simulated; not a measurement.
{"property": "segregation of a dopant, solute or vacancy to a planar fault", "host": "InP", "host_structure": "zinc-blende", "fault": "intrinsic stacking fault on (1 1 1)", "guest": "Ca on a site of In, at a charge of −1", "series": ["Guests on sites of In at the intrinsic stacking fault on (1 1 1) in zinc-blende InP"], "definition": "A segregation energy is that of the cell with the guest at a site, less that with it at the reference, 13.3 Å from the fault's middle. A negative one means that the fault binds the guest. The cell has a uniform background of opposite charge, and no free carriers. The record is for this charge alone, which needn't be the stable one. The fault is polar: in r²SCAN an electron's potential energy steps by +0.033 eV across it, as the height rises towards the cation face. So a negative guest lies 0.033 eV higher anywhere above the fault, until free carriers screen the step. Its energies are shifted to count from the crystal on the other side, with the repeated cell's own field taken out. Every method takes r²SCAN's step, so they agree more than they otherwise would. ", "method": "r²SCAN in VASP 6.6.1, with plane waves and PAW, in a fixed periodic cell of 192 sites, in which the faults lie 27 Å apart and the guest 14.6 Å from its images. The learned potential PET-MAD, which knows no charge, relaxed 20 starts, with the guest or its neighbours pushed off each site. r²SCAN relaxed every atom, from each ideal site, shaken and without symmetry. It took the PAW files P, In and Ca_sv, and our own optimiser moved the atoms. Any Bader charges are critic2's, on VASP's grid, and any moments are within the PAW spheres. The plane waves had a cutoff of 350 eV, with Gaussian smearing of 0.01 eV, and energies are taken to zero width. The k-mesh was 2×2×1, shifted off Γ. Each final structure was run with and without spin, unless it had closed shells and a gap of over 0.4 eV, and the lower state kept. HSE06 and PBEsol repeated the main sites as single points on r²SCAN's structures, at 350 and 350 eV. The structures were scaled by 0.998 for PBEsol, which brings the pure host to that functional's own volume. HSE06 began from r²SCAN's spin, at the one k-point (¼, ¼, ¼) and with a coarser grid for the orbitals, and its energies add r²SCAN's change from those to its own mesh and grid. There is no spin–orbit coupling, and no vibration or temperature. Neighbours are listed out to 3.14 Å, or to 1.22 times the nearest one's distance if that is more. The clean fault's and the perfect crystal's values are from smaller cells, with their own meshes and cutoffs. VASP's warning BRMIX is harmless where it comes from starting a charged cell with neutral atoms' densities.", "known_errors": "No segregation energy has been checked against a measurement. Wider or longer cells moved ten guests' energies by 0.003 eV (3%) on average, and at most by 0.019. A search with about three times the starts, and harder shakes, changed one of 32 cases drawn at random by over 0.01 eV: an interstitial H, by 0.08. None of those guests had a lone pair. Any checks and tests that are quoted were made in another program, our DFT code, on like cells. On 33 cases in semiconductors, the two programs' segregation energies differed on average by 0.005 eV (2%) in r²SCAN and 0.004 (2%) in HSE06, and at most by 0.04 of 1.5 eV.", "segregation_energy_on_the_site_nearest_the_fault's_middle_eV": {"r2SCAN": -0.065, "HSE06": -0.059, "PBEsol": -0.06}, "agreement": "The methods agree on the sign. They span 0.006, or 10% of their mean size.", "sites": [{"height_ang": 0.43, "segregation_energy_eV": {"r2SCAN": -0.065, "HSE06": -0.059, "PBEsol": -0.06}, "r2SCAN": {"without_the_guest": {"stacking": "hexagonal", "neighbours_ang": "3 P at 2.576, 1 P at 2.581"}, "neighbours_ang": "3 P at 2.734, 1 P at 2.749", "move_off_the_site_ang": 0.04, "bader_charge_e": 1.4, "gap_on_a_mesh_that_misses_the_band_edges_eV": 1.68}}, {"height_ang": -3.01, "segregation_energy_eV": {"r2SCAN": -0.036, "HSE06": -0.036, "PBEsol": -0.038}, "r2SCAN": {"without_the_guest": {"stacking": "hexagonal", "neighbours_ang": "3 P at 2.576, 1 P at 2.581"}, "neighbours_ang": "4 P at 2.732", "move_off_the_site_ang": 0.02, "bader_charge_e": 1.4, "gap_on_a_mesh_that_misses_the_band_edges_eV": 1.72}}, {"height_ang": 3.87, "segregation_energy_eV": {"r2SCAN": -0.015}, "r2SCAN": {"without_the_guest": {"stacking": "cubic", "neighbours_ang": "4 P at 2.574"}, "neighbours_ang": "3 P at 2.732, 1 P at 2.751", "move_off_the_site_ang": 0.06, "bader_charge_e": 1.4, "gap_on_a_mesh_that_misses_the_band_edges_eV": 1.68}}, {"height_ang": 10.73, "segregation_energy_eV": {"r2SCAN": 0.032}, "r2SCAN": {"without_the_guest": {"stacking": "cubic", "neighbours_ang": "4 P at 2.575"}, "neighbours_ang": "3 P at 2.730, 1 P at 2.734", "move_off_the_site_ang": 0.02, "bader_charge_e": 1.4, "gap_on_a_mesh_that_misses_the_band_edges_eV": 1.74}}, {"height_ang": -13.32, "role": "the reference", "stands_at_eV": 0.0, "r2SCAN": {"without_the_guest": {"stacking": "cubic", "neighbours_ang": "4 P at 2.575"}, "neighbours_ang": "3 P at 2.730, 1 P at 2.734", "move_off_the_site_ang": 0.02, "bader_charge_e": 1.4, "gap_on_a_mesh_that_misses_the_band_edges_eV": 1.78}}], "clean_fault_r2SCAN": {"energy_mJ_per_m2": 17.8, "expansion_along_the_normal_ang": 0.016, "volume_for_each_site_ang3": 26.3}, "perfect_crystal_r2SCAN": {"space_group": "F-43m (216)", "unstrained_cell_to_which_the_indices_refer": {"a_ang": 5.946, "b_ang": 5.946, "c_ang": 5.946, "alpha": 90.0, "beta": 90.0, "gamma": 90.0}, "bulk_modulus_at_fixed_shape_and_sites_GPa": 70, "unstrained_gap_on_its_own_denser_mesh_eV": 0.94}, "structures_r2SCAN": {"about": "The atoms are those nearest the guest, in Å from it, with z along the fault's normal.", "cell_ang": [[12.614, -7.283, 0.0], [0.0, 14.566, 0.0], [0.0, 0.0, 27.482]], "at_a_height_of_0.43_ang": ["Ca 0.000 0.000 0.000", "P -0.002 2.592 -0.871", "P 2.243 -1.297 -0.871", "P -2.245 -1.296 -0.870", "P -0.001 -0.001 2.749", "In -2.144 -1.237 -3.401", "In -0.001 2.474 -3.401", "In 2.142 -1.237 -3.402", "P -0.001 0.000 -4.213", "In 2.091 3.686 0.029", "In 4.238 -0.032 0.029", "In 2.145 -3.656 0.030", "In -2.149 -3.656 0.029", "In -2.094 3.686 0.030", "In -4.241 -0.032 0.029", "In -0.001 2.414 3.518", "In 2.090 -1.208 3.518", "In -2.092 -1.208 3.517"], "at_the_reference": ["Ca 0.000 0.000 0.000", "P 2.221 1.284 -0.931", "P -0.003 -2.567 -0.930", "P -2.224 1.283 -0.929", "P -0.002 0.000 2.734", "In 2.097 -1.211 3.464", "In -0.002 2.424 3.464", "In 4.229 0.030 -0.037", "In -2.101 -1.211 3.464", "In 2.088 -3.679 -0.037", "In 2.139 3.650 -0.037", "In -2.092 -3.678 -0.037", "In -2.143 3.649 -0.037", "In -4.233 0.030 -0.037", "In 2.140 1.237 -3.460", "In -0.002 -2.474 -3.459", "In -2.145 1.237 -3.458"]}, "run_times": ["r²SCAN relaxation of the perfect crystal, in VASP (2 atoms): 128 s on 16 vCPUs (AMD EPYC).", "r²SCAN relaxation of a fault, with single points of it and of the perfect crystal, in VASP, 2 runs (16 to 28 atoms): 157 to 460 s each on 32 vCPUs (AMD EPYC).", "a search of a guest's sites and forms on the learned potential PET-MAD (192 atoms): 77 s on 16 vCPUs (AMD EPYC).", "r²SCAN runs of the wide cell without a guest, in VASP, 2 runs (192 atoms): 630 to 2,124 s each on 32 vCPUs (AMD EPYC).", "r²SCAN relaxation and single point of a guest at one site, in VASP, 5 runs (192 atoms): 1,464 to 2,403 s each on 32 vCPUs (AMD EPYC).", "HSE06 single points on r²SCAN's structures, in VASP, 3 runs (192 atoms): 2,903 to 4,013 s each on 32 vCPUs (AMD EPYC).", "PBEsol search for the perfect crystal's volume, in VASP (2 atoms): 20 s on 16 vCPUs (AMD EPYC).", "PBEsol single points on r²SCAN's structures, in VASP, 3 runs (192 atoms): 288 to 379 s each on 32 vCPUs (AMD EPYC, Intel Xeon)."]}